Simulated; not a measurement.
{"reaction": "MoCp2 + SiH3OH → MoH(OSiH3)Cp2", "site": "SiH3OH stands for a lone silanol, in its smallest model. The surface is silica.", "fragment": "MoCp2 is a fragment of the precursor MoH2Cp2, and the cost of making it is left out.", "what": "Oxidative addition. It breaks H–O, and makes Mo–H and Mo–O.", "abbreviations": {"Cp": "cyclopentadienyl, C5H5"}, "about": "In area-selective deposition, unwanted growth often starts at a few sites or flaws of the surface that should stay bare. This is one first reaction at such a site, of a precursor, a fragment of one, an inhibitor, a co-reactant or a by-product. The second reactant is a small molecule that stands for one site of a surface, and its other groups only cap the bonds that would go on into the solid. It's free in the gas, so it lacks the solid's stiffness, crowding and neighbouring sites, and a cap that bends round and binds can set a value or a trend. Each molecule is taken as a monomer, though some dimerise, as many of Al's do. The entropies and rates are those of two free molecules, so they don't give a chance of sticking to a surface. The reaction was listed by rule, so the same pair may react faster in another way, and its molecules may never have been made. A complex may be held by a cap, and needn't be the lowest. Formulas show which atoms were joined at the start, and no multiple bonds.", "method": {"program": "PySCF 2.15.1, in Gaussian basis sets with density fitting. Elements beyond Kr have scalar-relativistic core potentials, and lighter ones no relativity.", "search": "The learned potential OrbMol-v2 searched each molecule's shapes, conformers and spins. It sought the path from random guesses with the bonds half made, and by drawing the free molecules together, and followed each saddle down on both sides. Isomers of one complex are taken to interconvert freely.", "structures": "The lowest few forms of each molecule and the lowest path's saddles were relaxed in ωB97X-D3(BJ), in def2-TZVP with def2-SVP on C and H. So were that path's intermediates, and the reactants' complex and the deepest one where the potential binds them by over 34 kJ/mol, in one whole spin. That functional also gave the harmonic vibrations (by finite differences), the dipoles, the Mayer bond orders and the Hirshfeld charges, whose free atoms are spherical, spin-restricted Hartree–Fock ones.", "energies": "Single points on those structures in def2-TZVPD, with no counterpoise correction. ωB97M-V is the main method, and each molecule has the spin that is lowest in it. Open shells are unrestricted, and so is a singlet saddle, pair's complex or molecule with a partly filled d shell, where ωB97X-D3(BJ) finds that lower. Those states were tested for stability only in that functional, from which the others start. The d⁰ molecules of Cr, Ru and Os were tested too, unless a doubt says otherwise, but are taken as open shells only where all four functionals prefer that by 8 kJ/mol or more, since exact exchange favours it. Other singlet molecules are restricted and untested. r²SCAN has no exact exchange, and usually puts barriers too low. Spin–orbit coupling is left out, but for the levels of free O, OH and halogen atoms, which are from separate first-order PBE0 runs in our DFT code.", "thermal_terms": "Ideal gases at 1 bar, of rigid rotors with unscaled harmonic vibrations, each in one conformer. The entropy of modes under about 100 cm⁻¹ is damped by Grimme's formula. All the methods share these terms.", "rates": "Transition-state theory from the free reactants over each saddle, with Eckart's tunnelling. That is in series with their meeting, as hard spheres 5 Å across, and with the products' parting, by detailed balance with such a meeting (or for a single product, with its falling apart at kT/h). They're forward rates, in the limit of high pressure, with any complex in a steady state. An error of 10 kJ/mol changes one eightfold at 300 °C. The shared entropies' error can be tenfold too, and isn't in the spread."}, "known_errors": ["Against measurements on small molecules, ωB97M-V missed three of our five marks. Its reaction enthalpies are off by 7 kJ/mol on average (8%) in 27 cases with no transition metal, which passed, and by 20 (24%) in 14 with one, which missed. Its 16 rates of abstraction are off threefold on average, which passed. Its 12 other rates are off twentyfold, and their changes between like cases by 106%, which missed. The worst are its only two of transition metals: Ti(NMe2)4 with NH3 is ten million times too slow, for no known reason, and Fe(CO)4 with H2, which changes spin, 20,000 times too fast. Its 20 activation energies are off by 7 kJ/mol (42%), which missed. In that order CCSD(T), which lacks that Ti case, is off by 6%, 16%, elevenfold, eightfold and 21%. Four more cases have no calculated rate. Nearly all the rates are of silanes and germanes, and none is of Mo, W, Ru, Rh or Ir, nor of an exchange between centres, a silylation, an addition to an oxo or a transfer of O.", "In 47 random cases with a rate, most of them small, a separate search from other random starts gave one over ten times higher in 1 (2%), by 300,000 times, and over ten times lower in 2.", "DFT refines only the potential's lowest saddle for a stage, unless that fails. ", "No site's model was checked against a measurement on a surface. So a small difference between two sites may be chance."], "molecules": {"MoCp2": {"spin": "triplet", "other_spins_over_it_kJ_mol": {"singlet, as one determinant that mixes spins (⟨S²⟩ is 0.99 in ωB97M-V), so the pure spin's gap can be twice this": {"ωB97M-V": 22.6, "PW6B95-D3(BJ)": 20.4, "PBE0-D3(BJ)": 22.7, "r²SCAN-D4": 25.3}}, "charges_e": ["Mo +0.36"], "dipole_D": 0.05, "symmetry_number": 10}, "SiH3OH": {"spin": "singlet", "reacting_bonds": ["H–O 0.96 Å, order 0.94"], "dipole_D": 1.35, "symmetry_number": 1}, "MoH(OSiH3)Cp2": {"spin": "singlet", "reacting_bonds": ["Mo–H 1.66 Å, order 0.82", "Mo–O 2.07 Å, order 0.66"], "charges_e": ["Mo +0.51"], "dipole_D": 4.59, "symmetry_number": 1}}, "the_parted_bond_in_the_product": "H–O 2.45 Å, order 0.00", "reaction_enthalpy_at_298_K_kJ_mol": {"ωB97M-V": -99.5, "PW6B95-D3(BJ)": -112.5, "PBE0-D3(BJ)": -102.4, "r²SCAN-D4": -124.8, "range": "25.3 kJ/mol, 23% of their mean size", "signs": "agree"}, "of_which_zero_point_kJ_mol": 10.2, "reaction_entropy_at_298_K_J_mol_K": -199.4, "ωB97M-V_reaction_free_energy_at_1_bar_kJ_mol": {"100 °C": -25.2, "200 °C": -5.5, "300 °C": 14.0, "400 °C": 33.4}, "paths": [{"whole_spin": "singlet", "tries": 208, "path": "The lowest found. A lower one may exist.", "stages": [{"saddle_between": "the reactants' complex and the product, by descents on the potential, whose saddle is like this one", "imaginary_mode_cm-1": "1280i", "enthalpy_over_the_free_reactants_at_298_K_kJ_mol": {"ωB97M-V": 38.8, "PW6B95-D3(BJ)": 22.4, "PBE0-D3(BJ)": 30.2, "r²SCAN-D4": 13.8, "range": "25.0 kJ/mol, 95% of their mean size", "signs": "agree"}, "of_which_zero_point_kJ_mol": 1.2, "entropy_at_298_K_J_mol_K": -187.4, "parting": ["H–O 1.23 Å, order 0.41"], "forming": ["Mo–H 1.79 Å, order 0.45", "Mo–O 2.22 Å, order 0.28"], "charge_on_the_first_reactants_atoms_e": 0.19, "structure_Å": "Mo 0.00 0.00 0.00; C 0.02 2.30 -0.29; H -0.78 2.77 -0.86; C -0.02 2.03 1.10; H -0.78 2.37 1.80; C 1.17 1.28 1.40; H 1.47 0.96 2.39; C 1.93 1.11 0.19; H 2.90 0.63 0.11; C 1.21 1.74 -0.86; H 1.53 1.83 -1.90; C 0.07 -2.20 -0.63; H 0.22 -2.58 -1.64; C -1.18 -2.00 0.03; H -2.16 -2.11 -0.44; C -0.98 -1.59 1.36; H -1.75 -1.41 2.11; C 0.44 -1.53 1.55; H 0.94 -1.30 2.49; C 1.09 -1.91 0.33; H 2.16 -2.02 0.17; O -1.38 0.38 -1.69; H -0.22 -0.02 -1.77; Si -2.62 -0.35 -2.45; H -2.20 -1.67 -3.01; H -3.75 -0.60 -1.52; H -3.09 0.50 -3.57"}]}, {"whole_spin": "triplet", "tries": 208, "path": "The lowest found. A lower one may exist.", "stages": [{"imaginary_mode_cm-1": "843i", "enthalpy_over_the_free_reactants_at_298_K_kJ_mol": {"ωB97M-V": 106.7, "PW6B95-D3(BJ)": 96.2, "PBE0-D3(BJ)": 96.8, "r²SCAN-D4": 74.8, "range": "31.9 kJ/mol, 34% of their mean size", "signs": "agree"}, "of_which_zero_point_kJ_mol": -2.4, "entropy_at_298_K_J_mol_K": -158.0, "parting": ["H–O 1.61 Å, order 0.12"], "forming": ["Mo–H 1.69 Å, order 0.68", "Mo–O 2.68 Å, order 0.25"], "charge_on_the_first_reactants_atoms_e": 0.52, "spin_on_them": 1.85, "structure_Å": "Mo 0.00 0.00 0.00; C 1.69 1.54 0.33; H 2.45 1.38 1.09; C 1.74 1.11 -1.02; H 2.57 0.56 -1.48; C 0.54 1.51 -1.66; H 0.27 1.32 -2.70; C -0.27 2.19 -0.71; H -1.27 2.57 -0.85; C 0.44 2.20 0.54; H 0.09 2.67 1.45; C -0.54 -1.99 -1.04; H -0.72 -2.04 -2.11; C -1.52 -1.76 -0.03; H -2.58 -1.57 -0.19; C -0.86 -1.76 1.24; H -1.34 -1.64 2.21; C 0.52 -2.01 1.01; H 1.30 -2.07 1.77; C 0.72 -2.15 -0.39; H 1.68 -2.34 -0.89; O -2.29 1.05 0.90; H -0.83 0.55 1.37; Si -3.46 0.52 1.85; H -4.48 1.56 2.17; H -4.23 -0.64 1.27; H -2.96 0.01 3.18"}], "lowest_complexes_found": [{"what": "the reactants' complex", "enthalpy_over_the_free_reactants_at_298_K_kJ_mol": {"ωB97M-V": -26.5, "PW6B95-D3(BJ)": -26.8, "PBE0-D3(BJ)": -29.7, "r²SCAN-D4": -29.1, "range": "3.2 kJ/mol, 11% of their mean size", "signs": "agree"}, "entropy_at_298_K_J_mol_K": -137.6, "parting": ["H–O 0.97 Å, order 0.89"], "forming": ["Mo–H 2.69 Å, order 0.05", "Mo–O 3.63 Å, order 0.00"], "charge_on_the_first_reactants_atoms_e": 0.09, "spin_on_them": 1.97}]}], "rates": {"whole_spin": "singlet", "°C": [100, 200, 300, 400], "log10_rate_constant_cm3_per_molecule_and_s": {"ωB97M-V": [-21.1, -19.9, -19.1, -18.5], "PW6B95-D3(BJ)": [-18.8, -18.1, -17.6, -17.2], "PBE0-D3(BJ)": [-19.9, -19.0, -18.3, -17.8], "r²SCAN-D4": [-17.7, -17.2, -16.8, -16.5], "range": [3.4, 2.7, 2.3, 2.0]}, "ωB97M-V_log10_chance_per_collision": [-11.6, -10.5, -9.7, -9.1], "ωB97M-V_limited_at_300_°C_by": "a saddle", "ωB97M-V_tunnelling_factor_at_the_highest_saddle": [3.2, 2.0, 1.6, 1.4]}, "doubts": ["Some of these results are doubtful; see the notes after them."], "notes_on_the_results": {"doubts": ["The rate is the singlet path's, which the reactants in their lowest spins can reach only by a change of spin. That crossing wasn't calculated, and can make it far slower.", "The triplet path, which the reactants enter with no crossing, gives a log10 rate constant of -24.1 at 300 °C in ωB97M-V, which is what would remain if they never crossed on the way in."]}, "run_times": ["search over shapes, conformers and spins, with the learned potential OrbMol-v2, 2 runs (6 to 21 atoms): 14 to 271 s each on 4 vCPUs (AMD EPYC).", "ωB97X-D3(BJ) relaxations and vibrations, and single points in four functionals, in PySCF (21 atoms): 5,452 s on 8 vCPUs (AMD EPYC).", "ωB97X-D3(BJ) relaxations and vibrations, and single points in four functionals, in PySCF (6 atoms): 55 s on 4 vCPUs (AMD EPYC).", "search over shapes, conformers and spins, with the learned potential OrbMol-v2 (27 atoms): 244 s on 16 vCPUs (AMD EPYC).", "ωB97X-D3(BJ) relaxations and vibrations, and single points in four functionals, in PySCF (27 atoms): 3,431 s on 16 vCPUs (AMD EPYC).", "search for a reaction's path, with the learned potential OrbMol-v2, 4 runs (27 atoms): 1,215 to 1,584 s each on 16 vCPUs (AMD EPYC).", "ωB97X-D3(BJ) saddle search and vibrations, and single points in four functionals, in PySCF, 2 runs (27 atoms): 2,263 to 4,252 s each on 16 vCPUs (AMD EPYC).", "ωB97X-D3(BJ) relaxation of a complex, its vibrations, and single points in four functionals, in PySCF (27 atoms): 6,820 s on 16 vCPUs (AMD EPYC)."]}